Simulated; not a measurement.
{"formula": "RbAu2P", "space_group": "Cmcm", "property": "orbital make-up of the electronic states", "method": {"name": "r²SCAN+rVV10, with Löwdin's projections of the states", "program": "our DFT code", "known_error": "In our tests on 61 crystals, our DFT code and VASP agreed within 0.05 eV on a centre and 1 point on a share nine times in ten, but another choice of orbitals often changes a share by 10 to 60% of itself, and typically moves a centre by 0.1 eV, or by 0.3 for an early metal's d and 0.7 for a metal's p."}, "notes": ["Our DFT code projects the states on free atoms' orbitals, made orthogonal by Löwdin's method, and our own script averages over energy, so counts and shares are approximate.", "A shell's centre is the mean energy of the middle 80% of its filled states, over all its element's atoms, and its marks are the means around their 10% and 90% points. Its count includes its share of the bonds, so a formally empty shell has one too.", "Energies are from the valence-band top, and states are counted down to −12 eV, or −17 for Rb 4p and P 3p. A shell may have gaps between its marks, so its centre is a mean and needn't be a level. Weight in a distant band can pull a mark far out, and the centre too.", "The shares of the highest filled and the lowest empty state are means over any states that are degenerate with them. Those within 0.3 eV can differ, since a flatter band nearby can outweigh that state.", "These states are calculated without spin–orbit coupling, which would split Au 5d and Rb 4p."], "caution": "Some of these results are doubtful; see the notes after them.", "values": {"filled_shells": {"Rb 4p": {"electrons_per_atom": 6.0, "centre_eV": -11.46, "lower_mark_eV": -11.6, "upper_mark_eV": -11.2}, "Au 5d": {"electrons_per_atom": 9.7, "centre_eV": -3.88, "lower_mark_eV": -5.5, "upper_mark_eV": -2.8}, "P 3p": {"electrons_per_atom": 4.1, "centre_eV": -3.17, "lower_mark_eV": -6.4, "upper_mark_eV": -0.6}}, "shares_within_0.3_eV_of_the_valence_band_top_percent": {"P 3p": 70, "Au 5d": 23, "the rest": 7}, "shares_within_0.3_eV_of_the_conduction_band_bottom_percent": {"P 3p": 5, "Au 5d": 1, "the rest": 93}, "shares_of_the_highest_filled_state_percent": {"P 3p": 73, "Au 5d": 23, "the rest": 4}, "shares_of_the_lowest_empty_state_percent": {"P 3p": 6, "Au 5d": 5, "the rest": 89}}, "structure": {"cell": {"a": 4.549, "b": 13.846, "c": 7.173}, "sites": [["Rb", "4c", 0, 0.3597, 0.25], ["Au", "4a", 0, 0, 0], ["Au", "4c", 0, 0.6501, 0.25], ["P", "4c", 0, 0.1101, 0.25]], "relaxed_in": "r²SCAN+rVV10", "starting_structure": "a guess, made by putting other elements into another crystal's structure, and relaxing or resizing it with learned potentials"}, "ground_state": {"method": "r²SCAN+rVV10", "program": "our DFT code", "energy_above_hull_meV_per_atom": 0, "magnetic_order": "none"}, "notes_on_the_results": {"notes": ["The highest energy at which Rb 4p holds most of the states is −11.19 eV, with no empty range between that and the next filled states.", "The rest of the states lies in shells that aren't named, such as most elements' outer s, or in no orbital, as between the atoms. At the conduction-band bottom it is so large that the named shells are a poor description. Most metals' empty p shells aren't projected on, so their neighbours' counts and shares take in part of that weight.", "The remaining notes are on the crystal's structure and ground state.", "Learned potentials relaxed some other structures of this formula and put them higher, and DFT didn't calculate them, so one may still be lower.", "At its size, the gap in r²SCAN+rVV10 is typically 20 to 40% too narrow, by our tests, and can be under half the real one."]}, "run_times": {"this_property": ["Our DFT code, r²SCAN+rVV10 single point with density of states (8 atoms, 144 k-points, 1,352-point k-mesh for the density of states): 15 s on 16 vCPUs (AMD EPYC)."]}}